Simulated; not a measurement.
{"series": "Reactions with HI in the gas: protolysis, by its H–I, at a precursor's EtCp", "what_changes": "the precursor, which may be a fragment of one or the product of its earlier exchanges, and may never have been made", "about": "These values are gathered from the members' own records, and the series may have further members that aren't given here. A pair of members is compared in the methods that have both. The methods disagree on it if two put it in opposite orders, each by more than any stated margin, and it's otherwise too close to tell if one is within that margin. Signs are counted likewise. A percentage is null where the mean size is within the margin. Agreement between methods doesn't show that they're right.", "quantities": [{"quantity": "the reaction's enthalpy at 298 K, in kJ/mol", "methods_and_checks": ["Single points in def2-TZVPD in PySCF, on ωB97X-D3(BJ) structures (or in a few cases ωB97X-V's) that the learned potential OrbMol-v2 proposed, with harmonic thermal terms. Each is one reaction of free molecules in the gas, which was listed by rule, and the pair may react faster in another way. Against measurements on small molecules, ωB97M-V missed three of our five marks. Its reaction enthalpies are off by 7 kJ/mol on average (8%) in 27 cases with no transition metal, which passed, and by 20 (24%) in 14 with one, which missed. Its 16 rates of abstraction are off threefold on average, which passed. Its 12 other rates are off twentyfold, and their changes between like cases by 106%, which missed. The worst are its only two of transition metals: Ti(NMe2)4 with NH3 is ten million times too slow, for no known reason, and Fe(CO)4 with H2, which changes spin, 20,000 times too fast. Its 20 activation energies are off by 7 kJ/mol (42%), which missed. In that order CCSD(T), which lacks that Ti case, is off by 6%, 16%, elevenfold, eightfold and 21%. Four more cases have no calculated rate. Nearly all the rates are of silanes and germanes, and none is of Mo, W, Ru, Rh or Ir, nor of an exchange between centres, a silylation, an addition to an oxo or a transfer of O."], "members": [{"member": "Co(EtCp)2 + HI → Co(EtCp)I + EtCpH (EtCp is ethylcyclopentadienyl, C7H9) (Co(EtCp)I as a quartet)", "note": "Its own record has doubts.", "ωB97M-V": -20.1, "PW6B95-D3(BJ)": -10.2, "PBE0-D3(BJ)": -26.1, "r²SCAN-D4": 25.6}, {"member": "Ir(EtCp)(CO)2 + HI → IrI(CO)2 + EtCpH (EtCp is ethylcyclopentadienyl, C7H9)", "ωB97M-V": 87.8, "PW6B95-D3(BJ)": 78.4, "PBE0-D3(BJ)": 75.7, "r²SCAN-D4": 67.0}, {"member": "Ir(EtCp)(chd) + HI → Ir(chd)I + EtCpH (EtCp is ethylcyclopentadienyl, C7H9) (chd is 1,3-cyclohexadiene, C6H8)", "ωB97M-V": 90.2, "PW6B95-D3(BJ)": 80.0, "PBE0-D3(BJ)": 77.9, "r²SCAN-D4": 67.6}, {"member": "Ir(EtCp)(cod) + HI → Ir(cod)I + EtCpH (EtCp is ethylcyclopentadienyl, C7H9) (cod is 1,5-cyclooctadiene, C8H12)", "ωB97M-V": 93.3, "PW6B95-D3(BJ)": 79.3, "PBE0-D3(BJ)": 77.6, "r²SCAN-D4": 69.0}, {"member": "MoH2(EtCp)2 + HI → MoH2(EtCp)I + EtCpH (EtCp is ethylcyclopentadienyl, C7H9)", "ωB97M-V": 134.2, "PW6B95-D3(BJ)": 130.2, "PBE0-D3(BJ)": 126.7, "r²SCAN-D4": 118.4}, {"member": "Ni(EtCp)2 + HI → Ni(EtCp)I + EtCpH (EtCp is ethylcyclopentadienyl, C7H9) (Ni(EtCp)2 as a triplet) (Ni(EtCp)I as a triplet)", "ωB97M-V": -13.2, "PW6B95-D3(BJ)": -13.3, "PBE0-D3(BJ)": -21.8, "r²SCAN-D4": -12.3}, {"member": "Rh(EtCp)(CO)2 + HI → RhI(CO)2 + EtCpH (EtCp is ethylcyclopentadienyl, C7H9)", "ωB97M-V": 71.9, "PW6B95-D3(BJ)": 69.0, "PBE0-D3(BJ)": 65.8, "r²SCAN-D4": 72.1}, {"member": "Rh(EtCp)(chd) + HI → Rh(chd)I + EtCpH (EtCp is ethylcyclopentadienyl, C7H9) (chd is 1,3-cyclohexadiene, C6H8)", "ωB97M-V": 63.5, "PW6B95-D3(BJ)": 57.8, "PBE0-D3(BJ)": 54.1, "r²SCAN-D4": 54.8}, {"member": "Rh(EtCp)(cod) + HI → Rh(cod)I + EtCpH (EtCp is ethylcyclopentadienyl, C7H9) (cod is 1,5-cyclooctadiene, C8H12)", "ωB97M-V": 60.2, "PW6B95-D3(BJ)": 51.1, "PBE0-D3(BJ)": 48.6, "r²SCAN-D4": 52.1}, {"member": "Ru(EtCp)(dmpd) + HI → Ru(dmpd)I + EtCpH (dmpd is 2,4-dimethylpentadienyl, C7H11) (EtCp is ethylcyclopentadienyl, C7H9)", "note": "Its own record has doubts.", "ωB97M-V": 135.2, "PW6B95-D3(BJ)": 124.2, "PBE0-D3(BJ)": 119.2, "r²SCAN-D4": 114.0}, {"member": "Ru(EtCp)2 + HI → Ru(EtCp)I + EtCpH (EtCp is ethylcyclopentadienyl, C7H9)", "ωB97M-V": 174.2, "PW6B95-D3(BJ)": 168.4, "PBE0-D3(BJ)": 165.3, "r²SCAN-D4": 161.6}], "agreement": {"margin": 4.0, "all methods": {"on_each_member's_sign": {"agree": 10, "disagree": 1}, "on_each_pair's_order": {"agree": 46, "disagree": 3, "too_close_to_tell": 6}}, "PW6B95-D3(BJ) against ωB97M-V": {"on_each_member's_sign": {"agree": 11, "disagree": 0}, "on_each_pair's_order": {"agree": 49, "disagree": 0, "too_close_to_tell": 6}, "mean_difference": -5.66, "mean_absolute_difference_as_percent_of_the_mean_size": 8.7, "mean_absolute_difference_in_changes_between_members_as_percent_of_their_mean_size": 10.7}, "PBE0-D3(BJ) against ωB97M-V": {"on_each_member's_sign": {"agree": 11, "disagree": 0}, "on_each_pair's_order": {"agree": 50, "disagree": 0, "too_close_to_tell": 5}, "mean_difference": -10.4, "mean_absolute_difference_as_percent_of_the_mean_size": 12.1, "mean_absolute_difference_in_changes_between_members_as_percent_of_their_mean_size": 6.0}, "r²SCAN-D4 against ωB97M-V": {"on_each_member's_sign": {"agree": 10, "disagree": 1}, "on_each_pair's_order": {"agree": 46, "disagree": 3, "too_close_to_tell": 6}, "mean_difference": -7.94, "mean_absolute_difference_as_percent_of_the_mean_size": 19.2, "mean_absolute_difference_in_changes_between_members_as_percent_of_their_mean_size": 29.0}}}, {"quantity": "the enthalpy of the fastest path's highest saddle over the free reactants at 298 K, in kJ/mol", "methods_and_checks": ["Single points in def2-TZVPD in PySCF, on ωB97X-D3(BJ) structures (or in a few cases ωB97X-V's) that the learned potential OrbMol-v2 proposed, with harmonic thermal terms. Each is one reaction of free molecules in the gas, which was listed by rule, and the pair may react faster in another way. Against measurements on small molecules, ωB97M-V missed three of our five marks. Its reaction enthalpies are off by 7 kJ/mol on average (8%) in 27 cases with no transition metal, which passed, and by 20 (24%) in 14 with one, which missed. Its 16 rates of abstraction are off threefold on average, which passed. Its 12 other rates are off twentyfold, and their changes between like cases by 106%, which missed. The worst are its only two of transition metals: Ti(NMe2)4 with NH3 is ten million times too slow, for no known reason, and Fe(CO)4 with H2, which changes spin, 20,000 times too fast. Its 20 activation energies are off by 7 kJ/mol (42%), which missed. In that order CCSD(T), which lacks that Ti case, is off by 6%, 16%, elevenfold, eightfold and 21%. Four more cases have no calculated rate. Nearly all the rates are of silanes and germanes, and none is of Mo, W, Ru, Rh or Ir, nor of an exchange between centres, a silylation, an addition to an oxo or a transfer of O."], "members": [{"member": "Co(EtCp)2 + HI → Co(EtCp)I + EtCpH (EtCp is ethylcyclopentadienyl, C7H9) (Co(EtCp)I as a quartet)", "note": "Its own record has doubts.", "ωB97M-V": 63.4, "PW6B95-D3(BJ)": 62.6, "PBE0-D3(BJ)": 42.0, "r²SCAN-D4": 86.3}, {"member": "Ir(EtCp)(CO)2 + HI → IrI(CO)2 + EtCpH (EtCp is ethylcyclopentadienyl, C7H9)", "ωB97M-V": 98.7, "PW6B95-D3(BJ)": 87.7, "PBE0-D3(BJ)": 76.4, "r²SCAN-D4": 71.2}, {"member": "Ir(EtCp)(chd) + HI → Ir(chd)I + EtCpH (EtCp is ethylcyclopentadienyl, C7H9) (chd is 1,3-cyclohexadiene, C6H8)", "ωB97M-V": 80.4, "PW6B95-D3(BJ)": 71.7, "PBE0-D3(BJ)": 65.1, "r²SCAN-D4": 60.1}, {"member": "Ir(EtCp)(cod) + HI → Ir(cod)I + EtCpH (EtCp is ethylcyclopentadienyl, C7H9) (cod is 1,5-cyclooctadiene, C8H12)", "ωB97M-V": 66.7, "PW6B95-D3(BJ)": 55.5, "PBE0-D3(BJ)": 49.1, "r²SCAN-D4": 43.0}, {"member": "MoH2(EtCp)2 + HI → MoH2(EtCp)I + EtCpH (EtCp is ethylcyclopentadienyl, C7H9)", "ωB97M-V": 179.2, "PW6B95-D3(BJ)": 167.4, "PBE0-D3(BJ)": 157.7, "r²SCAN-D4": 156.3}, {"member": "Ni(EtCp)2 + HI → Ni(EtCp)I + EtCpH (EtCp is ethylcyclopentadienyl, C7H9) (Ni(EtCp)2 as a triplet) (Ni(EtCp)I as a triplet)", "ωB97M-V": 55.6, "PW6B95-D3(BJ)": 43.6, "PBE0-D3(BJ)": 28.6, "r²SCAN-D4": 22.8}, {"member": "Rh(EtCp)(CO)2 + HI → RhI(CO)2 + EtCpH (EtCp is ethylcyclopentadienyl, C7H9)", "ωB97M-V": 76.4, "PW6B95-D3(BJ)": 66.6, "PBE0-D3(BJ)": 55.1, "r²SCAN-D4": 51.7}, {"member": "Rh(EtCp)(chd) + HI → Rh(chd)I + EtCpH (EtCp is ethylcyclopentadienyl, C7H9) (chd is 1,3-cyclohexadiene, C6H8)", "ωB97M-V": 55.7, "PW6B95-D3(BJ)": 44.9, "PBE0-D3(BJ)": 31.9, "r²SCAN-D4": 26.5}, {"member": "Rh(EtCp)(cod) + HI → Rh(cod)I + EtCpH (EtCp is ethylcyclopentadienyl, C7H9) (cod is 1,5-cyclooctadiene, C8H12)", "ωB97M-V": 44.1, "PW6B95-D3(BJ)": 32.3, "PBE0-D3(BJ)": 20.6, "r²SCAN-D4": 15.5}, {"member": "Ru(EtCp)(dmpd) + HI → Ru(dmpd)I + EtCpH (dmpd is 2,4-dimethylpentadienyl, C7H11) (EtCp is ethylcyclopentadienyl, C7H9)", "note": "Its own record has doubts.", "ωB97M-V": 163.0, "PW6B95-D3(BJ)": 147.2, "PBE0-D3(BJ)": 138.5, "r²SCAN-D4": 130.9}, {"member": "Ru(EtCp)2 + HI → Ru(EtCp)I + EtCpH (EtCp is ethylcyclopentadienyl, C7H9)", "ωB97M-V": 107.4, "PW6B95-D3(BJ)": 97.4, "PBE0-D3(BJ)": 92.7, "r²SCAN-D4": 85.5}], "agreement": {"margin": 4.0, "all methods": {"on_each_member's_sign": {"agree": 11, "disagree": 0}, "on_each_pair's_order": {"agree": 48, "disagree": 4, "too_close_to_tell": 3}}, "PW6B95-D3(BJ) against ωB97M-V": {"on_each_member's_sign": {"agree": 11, "disagree": 0}, "on_each_pair's_order": {"agree": 51, "disagree": 0, "too_close_to_tell": 4}, "mean_difference": -10.3, "mean_absolute_difference_as_percent_of_the_mean_size": 11.5, "mean_absolute_difference_in_changes_between_members_as_percent_of_their_mean_size": 7.3}, "PBE0-D3(BJ) against ωB97M-V": {"on_each_member's_sign": {"agree": 11, "disagree": 0}, "on_each_pair's_order": {"agree": 52, "disagree": 0, "too_close_to_tell": 3}, "mean_difference": -21.2, "mean_absolute_difference_as_percent_of_the_mean_size": 23.5, "mean_absolute_difference_in_changes_between_members_as_percent_of_their_mean_size": 9.1}, "r²SCAN-D4 against ωB97M-V": {"on_each_member's_sign": {"agree": 11, "disagree": 0}, "on_each_pair's_order": {"agree": 48, "disagree": 3, "too_close_to_tell": 4}, "mean_difference": -21.9, "mean_absolute_difference_as_percent_of_the_mean_size": 28.9, "mean_absolute_difference_in_changes_between_members_as_percent_of_their_mean_size": 27.0}}}]}